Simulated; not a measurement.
{"formula": "Cm(OH)2Cl", "space_group": "P2_1/m", "property": "magnetic ground state among collinear orders", "method": {"name": "r²SCAN", "program": "dft", "known_error": "On compounds of Ce, Yb and the actinides in our tests, it told rightly whether a magnet has a net moment or is an antiferromagnet in 29 of 41, and gave moments to 30 of 43 that have no magnetic order."}, "notes": ["The moments are spins alone, and a site's is that within a sphere whose radius is about 0.4 of its atom's shortest bond.", "The values with spin–orbit coupling rest on a further run, with no atom moved and the spins started along c. All the others leave it out.", "Nearly all the compounds of Cm from which the hull is built are copies of like elements' compounds, so a missing competing phase is likelier than usual.", "The gap in r²SCAN is typically 20 to 30% too narrow, by our tests.", "With spin–orbit coupling a gap in r²SCAN is usually too narrow, so it needn't be nearer the real one than the gap without."], "caution": "Some of these results are doubtful; see the notes after them.", "values": {"magnetic_order": "antiferromagnetic", "kind_of_order_is_decided_in_this_method": true, "net_moment_μB_per_formula_unit": 0.0, "site_moments_μB": {"Cm": [6.49, -6.49]}, "with_spin_orbit": {"sizes_of_spin_moments_μB": {"Cm": 6.31}}, "without_it_on_the_same_k_points": {"sizes_of_spin_moments_μB": {"Cm": 6.49}}, "list_of_orders": [{"order": "the ground state's order (spins opposed in all of the Cm–Cm pairs at 3.85 Å, half at 3.99 Å, none at 6.20 Å, half at 6.79 Å and all at 6.81 Å)", "energy_meV_per_magnetic_atom": -4.5}, {"order": "spins opposed in all of the Cm–Cm pairs at 3.85 Å, half at 3.99 Å, none at 6.20 Å, half at 6.79 Å and none at 6.81 Å", "energy_meV_per_magnetic_atom": -4.5}, {"order": "spins opposed in all of the Cm–Cm pairs at 3.85 Å, half at 3.99 Å, all at 6.20 Å, half at 6.79 Å and all at 6.81 Å", "energy_meV_per_magnetic_atom": -4.5}, {"order": "spins opposed in all of the Cm–Cm pairs at 3.85 Å, half at 3.99 Å, all at 6.20 Å, half at 6.79 Å and none at 6.81 Å", "energy_meV_per_magnetic_atom": -4.5}, {"order": "parallel spins", "energy_meV_per_magnetic_atom": 0}]}, "structure": {"cell": {"a": 6.196, "b": 3.852, "c": 6.813, "beta": 112.82}, "sites": [["Cm", "2e", 0.1894, 0.25, 0.3655], ["O", "2e", 0.0752, 0.25, 0.6643], ["O", "2e", 0.6019, 0.25, 0.4192], ["H", "2e", 0.2002, 0.25, 0.8038], ["H", "2e", 0.6153, 0.25, 0.2827], ["Cl", "2e", 0.7464, 0.25, 0.941]], "relaxed_in": "r²SCAN", "starting_structure": "a guess, made by putting other elements into another crystal's structure, with its cell estimated from like compounds, by learned potentials and a fit to DFT's volumes"}, "ground_state": {"method": "r²SCAN", "program": "dft", "energy_above_hull_meV_per_atom": 0}, "notes_on_the_results": {"notes": ["By their coarse meshes of k-points, the list's energies can be several meV off.", "Spins are opposed in all of the Cm–Cm pairs at 3.85 Å and in half at 3.99 Å.", "This is the lowest state found from 12 collinear starts. The list's distances and energies, per Cm, are from rougher runs with fewer k-points, on the structure relaxed from parallel spins. With the full k-points, and relaxed only where that promised a gain, this state lies 4.5 meV per Cm below parallel spins. Relaxing this order promised next to no gain, so its structure is the one to which the parallel start relaxed. The list leaves out further states, from −2.7 up."]}}